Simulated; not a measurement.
{"formula": "Cs4Cr2S5", "space_group": "P-1", "property": "Bader charges", "method": {"name": "r²SCAN+rVV10, with Bader's analysis of the density", "program": "our DFT code", "known_error": "In our tests on over 100 crystals, our DFT code's and VASP's mean charges of an element differed by 0.01 e in the median, and by about 0.3 e at most, in perchlorates, where our DFT code's match a calculation with all the electrons."}, "notes": ["Sites are numbered by element in the order of the structure's list, and are given only where an element's atoms differ by 0.05 e or more.", "A Bader charge is not an oxidation state: in a salt it's usually smaller, and in an alloy it also counts how the atoms share the space.", "Our own script averages the atoms' charges, and gives any maximum of the density on a bond between two like atoms of a non-metal or metalloid to those atoms.", "The remaining notes are on the crystal's structure and ground state.", "Without a U, the gap in r²SCAN+rVV10 of a compound with moments on an open d shell can be several times too narrow.", "r²SCAN+rVV10 can choose the wrong magnetic order, or give one to a crystal that really has none."], "caution": "The crystal's structure or ground state is in some doubt; see the notes after the results.", "structure": {"cell": {"a": 7.544, "b": 9.02, "c": 10.707, "alpha": 76.24, "beta": 86.82, "gamma": 79.93}, "sites": [["Cs", "2i", 0.0523, 0.117, 0.2472], ["Cs", "2i", 0.2265, 0.5755, 0.3695], ["Cs", "2i", 0.4054, 0.7888, 0.9928], ["Cs", "2i", 0.4198, 0.8204, 0.5936], ["Cr", "2i", 0.0939, 0.4163, 0.901], ["Cr", "2i", 0.2658, 0.2282, 0.7176], ["S", "2i", 0.0956, 0.1623, 0.8937], ["S", "2i", 0.1524, 0.1905, 0.5433], ["S", "2i", 0.1982, 0.4607, 0.0835], ["S", "2i", 0.2707, 0.479, 0.7184], ["S", "2i", 0.4605, 0.91, 0.2645]], "relaxed_in": "r²SCAN+rVV10", "starting_structure": "a guess, made by putting other elements into another crystal's structure, and relaxing or resizing it with learned potentials"}, "values": {"mean_charges_e": {"Cs": 0.79, "Cr": 1.28, "S": -1.15}, "charges_of_unlike_sites_e": {"Cr1": 1.24, "Cr2": 1.32, "S1": -1.08, "S2": -1.17, "S3": -1.16, "S4": -1.15, "S5": -1.17}, "mean_basin_volumes_Å3": {"Cs": 37.7, "Cr": 11.8, "S": 34.8}}, "ground_state": {"method": "r²SCAN+rVV10", "program": "our DFT code", "energy_above_hull_meV_per_atom": 5, "magnetic_order": "antiferromagnetic"}, "notes_on_the_results": {"notes": ["The remaining notes are on the crystal's structure and ground state.", "Against the structure on which the magnetic orders were first compared, the lowest one's relaxation strains the crystal by up to 1.1% and shifts atoms by up to 0.09 Å."]}, "run_times": {"this_property": ["Our DFT code, r²SCAN+rVV10 single point with Bader charges (44 atoms, 36 k-points, spin-polarised): 3.5 min on 16 vCPUs (Intel Xeon)."]}}